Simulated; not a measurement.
{"series": "Wet etching of Si(OH)₃–SiH₃ by HO₂⁻, as an oxidant", "what_changes": "the number of explicit waters", "about": "These values are gathered from the members' own records, and the series may have further members that aren't given here. A pair of members is compared in the methods that have both. The methods disagree on it if two put it in opposite orders, each by more than any stated margin, and it's otherwise too close to tell if one is within that margin. Signs are counted likewise. A percentage is null where the mean size is within the margin. Agreement between methods doesn't show that they're right.", "quantities": [{"quantity": "the free-energy barrier at 25 °C, in kJ/mol, as the largest rise from the separate reactants, their complex or an intermediate", "methods_and_checks": ["Each cluster is a free molecule, whose name gives the bond that breaks after a dash, or as atoms 1 and 2 of its SMILES, and one step's rate isn't a film's etch rate. The functionals' values are def2-TZVPD single points by PySCF 2.15.1, in SMD water unless another continuum is named, on B3LYP-D4's structures, which a learned potential proposed, and with B3LYP-D4's vibrations. Any CCSD(T) is Psi4 1.11's DLPNO, with MP2's correction to the basis limit and ωB97M-V's solvation. The separate reactants are the cluster alone, and the etchant with its waters, each at 1 mol/L but for water, which is pure. Every method's barrier is along the path whose top is the lowest found by ωB97M-V, though it may start from a minimum beside that path, and every method's highest free energy is on that same path, which needn't be the lowest by the other methods. These calculations missed their check against measurements. ωB97M-V's barriers are 13 kJ/mol (17%) off on average for molecules in water, and order 49 of 53 clearly different pairs rightly, but its differences are about as far off as the measured ones are large. Against films' etch rates it's 27 kJ/mol (30%) off for Si, Ge and their compounds, and 44 (54%) too low for metals' oxides. It orders only 24 of 35 clear pairs of films rightly, and wrongly makes nitride faster than silica in dilute HF, and Ge slower than Si in H₂O₂.", {"for": ["no further water molecules", "1 further water molecule"], "about": "The continuum alone hydrates a small ion too weakly, so with few waters the separate reactants lie too high, by tens of kJ/mol where there are none, and the levels above them are too low. The barrier can still be much higher, with so little water to carry a proton or hydrate the group that leaves."}, "In our oxidations by peroxides, ωB97M-V is on average 14 kJ/mol (about 12% of the barrier) above CCSD(T) at 100 highest saddles whose O–O is over 1.7 Å, by up to 49, but on average level with it at 292 shorter ones. So a barrier with a long O–O is probably too high, and its choice between two mechanisms with unlike O–O lengths is unreliable.", "The products' complex is the lowest oxidised form that was found, which may lie further steps beyond the last saddle."], "members": [{"member": "no further water molecules", "note": "Oxidation in several steps.", "ωB97M-V": 30.8, "PBE0-D3(BJ)": 37.9, "r²SCAN-D4": 34.7, "LC-ωPBE-D3(BJ)": 44.3, "CCSD(T)": 34.5, "ωB97M-V in C-PCM": 30.2}, {"member": "1 further water molecule", "note": "Oxidation in several steps.", "ωB97M-V": 28.7, "PBE0-D3(BJ)": 24.6, "r²SCAN-D4": 23.4, "LC-ωPBE-D3(BJ)": 51.2, "CCSD(T)": 22.5, "ωB97M-V in C-PCM": 25.8}, {"member": "2 further water molecules", "note": "Oxidation in several steps.", "ωB97M-V": 29.9, "PBE0-D3(BJ)": 31.1, "r²SCAN-D4": 28.1, "LC-ωPBE-D3(BJ)": 52.3, "CCSD(T)": 23.3, "ωB97M-V in C-PCM": 28.4}, {"member": "4 further water molecules", "note": "Oxidation in several steps.", "ωB97M-V": 45.1, "PBE0-D3(BJ)": 47.1, "r²SCAN-D4": 41.2, "LC-ωPBE-D3(BJ)": 75.6, "ωB97M-V in C-PCM": 45.6}, {"member": "6 further water molecules", "note": "Oxidation in several steps.", "ωB97M-V": 42.6, "PBE0-D3(BJ)": 41.7, "r²SCAN-D4": 33.6, "LC-ωPBE-D3(BJ)": 70.2, "ωB97M-V in C-PCM": 42.0}], "agreement": {"margin": 4.0, "all methods": {"on_each_member's_sign": {"agree": 5, "disagree": 0}, "on_each_pair's_order": {"agree": 5, "disagree": 2, "too_close_to_tell": 3}}, "PBE0-D3(BJ) against ωB97M-V": {"on_each_member's_sign": {"agree": 5, "disagree": 0}, "on_each_pair's_order": {"agree": 5, "disagree": 0, "too_close_to_tell": 5}, "mean_difference": 1.06, "mean_absolute_difference_as_percent_of_the_mean_size": 8.6, "mean_absolute_difference_in_changes_between_members_as_percent_of_their_mean_size": 55.6}, "r²SCAN-D4 against ωB97M-V": {"on_each_member's_sign": {"agree": 5, "disagree": 0}, "on_each_pair's_order": {"agree": 5, "disagree": 0, "too_close_to_tell": 5}, "mean_difference": -3.22, "mean_absolute_difference_as_percent_of_the_mean_size": 13.5, "mean_absolute_difference_in_changes_between_members_as_percent_of_their_mean_size": 64.4}, "LC-ωPBE-D3(BJ) against ωB97M-V": {"on_each_member's_sign": {"agree": 5, "disagree": 0}, "on_each_pair's_order": {"agree": 6, "disagree": 0, "too_close_to_tell": 4}, "mean_difference": 23.3, "mean_absolute_difference_as_percent_of_the_mean_size": 65.8, "mean_absolute_difference_in_changes_between_members_as_percent_of_their_mean_size": 86.2}, "ωB97M-V in C-PCM against ωB97M-V": {"on_each_member's_sign": {"agree": 5, "disagree": 0}, "on_each_pair's_order": {"agree": 6, "disagree": 0, "too_close_to_tell": 4}, "mean_difference": -1.02, "mean_absolute_difference_as_percent_of_the_mean_size": 3.4, "mean_absolute_difference_in_changes_between_members_as_percent_of_their_mean_size": 16.9}, "CCSD(T) against ωB97M-V": {"on_each_member's_sign": {"agree": 3, "disagree": 0}, "on_each_pair's_order": {"agree": 0, "disagree": 0, "too_close_to_tell": 3}, "mean_difference": -3.03, "mean_absolute_difference_as_percent_of_the_mean_size": 18.5, "mean_absolute_difference_in_changes_between_members_as_percent_of_their_mean_size": null}}}, {"quantity": "the path's highest free energy above the separate reactants at 25 °C, in kJ/mol", "methods_and_checks": ["Each cluster is a free molecule, whose name gives the bond that breaks after a dash, or as atoms 1 and 2 of its SMILES, and one step's rate isn't a film's etch rate. The functionals' values are def2-TZVPD single points by PySCF 2.15.1, in SMD water unless another continuum is named, on B3LYP-D4's structures, which a learned potential proposed, and with B3LYP-D4's vibrations. Any CCSD(T) is Psi4 1.11's DLPNO, with MP2's correction to the basis limit and ωB97M-V's solvation. The separate reactants are the cluster alone, and the etchant with its waters, each at 1 mol/L but for water, which is pure. Every method's barrier is along the path whose top is the lowest found by ωB97M-V, though it may start from a minimum beside that path, and every method's highest free energy is on that same path, which needn't be the lowest by the other methods. These calculations missed their check against measurements. ωB97M-V's barriers are 13 kJ/mol (17%) off on average for molecules in water, and order 49 of 53 clearly different pairs rightly, but its differences are about as far off as the measured ones are large. Against films' etch rates it's 27 kJ/mol (30%) off for Si, Ge and their compounds, and 44 (54%) too low for metals' oxides. It orders only 24 of 35 clear pairs of films rightly, and wrongly makes nitride faster than silica in dilute HF, and Ge slower than Si in H₂O₂.", {"for": ["no further water molecules", "1 further water molecule"], "about": "The continuum alone hydrates a small ion too weakly, so with few waters the separate reactants lie too high, by tens of kJ/mol where there are none, and the levels above them are too low. The barrier can still be much higher, with so little water to carry a proton or hydrate the group that leaves."}, "In our oxidations by peroxides, ωB97M-V is on average 14 kJ/mol (about 12% of the barrier) above CCSD(T) at 100 highest saddles whose O–O is over 1.7 Å, by up to 49, but on average level with it at 292 shorter ones. So a barrier with a long O–O is probably too high, and its choice between two mechanisms with unlike O–O lengths is unreliable.", "The products' complex is the lowest oxidised form that was found, which may lie further steps beyond the last saddle."], "members": [{"member": "no further water molecules", "ωB97M-V": 0.7, "PBE0-D3(BJ)": 1.1, "r²SCAN-D4": -7.6, "LC-ωPBE-D3(BJ)": 16.2, "CCSD(T)": 3.2, "ωB97M-V in C-PCM": -21.4}, {"member": "1 further water molecule", "ωB97M-V": 15.1, "PBE0-D3(BJ)": 8.6, "r²SCAN-D4": 1.9, "LC-ωPBE-D3(BJ)": 42.0, "CCSD(T)": 8.2, "ωB97M-V in C-PCM": -1.7}, {"member": "2 further water molecules", "ωB97M-V": 22.4, "PBE0-D3(BJ)": 18.6, "r²SCAN-D4": 11.5, "LC-ωPBE-D3(BJ)": 48.9, "CCSD(T)": 16.0, "ωB97M-V in C-PCM": 11.3}, {"member": "4 further water molecules", "ωB97M-V": 45.1, "PBE0-D3(BJ)": 41.7, "r²SCAN-D4": 34.6, "LC-ωPBE-D3(BJ)": 75.6, "ωB97M-V in C-PCM": 36.0}, {"member": "6 further water molecules", "ωB97M-V": 42.6, "PBE0-D3(BJ)": 34.1, "r²SCAN-D4": 25.4, "LC-ωPBE-D3(BJ)": 70.2, "ωB97M-V in C-PCM": 30.6}], "agreement": {"margin": 4.0, "all methods": {"on_each_member's_sign": {"agree": 3, "disagree": 1, "too_close_to_tell": 1}, "on_each_pair's_order": {"agree": 9, "disagree": 0, "too_close_to_tell": 1}}, "PBE0-D3(BJ) against ωB97M-V": {"on_each_member's_sign": {"agree": 4, "disagree": 0, "too_close_to_tell": 1}, "on_each_pair's_order": {"agree": 9, "disagree": 0, "too_close_to_tell": 1}, "mean_difference": -4.36, "mean_absolute_difference_as_percent_of_the_mean_size": 18.0, "mean_absolute_difference_in_changes_between_members_as_percent_of_their_mean_size": 18.0}, "r²SCAN-D4 against ωB97M-V": {"on_each_member's_sign": {"agree": 3, "disagree": 0, "too_close_to_tell": 2}, "on_each_pair's_order": {"agree": 9, "disagree": 0, "too_close_to_tell": 1}, "mean_difference": -12.0, "mean_absolute_difference_as_percent_of_the_mean_size": 47.7, "mean_absolute_difference_in_changes_between_members_as_percent_of_their_mean_size": 17.6}, "LC-ωPBE-D3(BJ) against ωB97M-V": {"on_each_member's_sign": {"agree": 4, "disagree": 0, "too_close_to_tell": 1}, "on_each_pair's_order": {"agree": 9, "disagree": 0, "too_close_to_tell": 1}, "mean_difference": 25.4, "mean_absolute_difference_as_percent_of_the_mean_size": 100.9, "mean_absolute_difference_in_changes_between_members_as_percent_of_their_mean_size": 26.7}, "ωB97M-V in C-PCM against ωB97M-V": {"on_each_member's_sign": {"agree": 3, "disagree": 0, "too_close_to_tell": 2}, "on_each_pair's_order": {"agree": 9, "disagree": 0, "too_close_to_tell": 1}, "mean_difference": -14.2, "mean_absolute_difference_as_percent_of_the_mean_size": 56.5, "mean_absolute_difference_in_changes_between_members_as_percent_of_their_mean_size": 27.3}, "CCSD(T) against ωB97M-V": {"on_each_member's_sign": {"agree": 2, "disagree": 0, "too_close_to_tell": 1}, "on_each_pair's_order": {"agree": 3, "disagree": 0}, "mean_difference": -3.6, "mean_absolute_difference_as_percent_of_the_mean_size": 41.4, "mean_absolute_difference_in_changes_between_members_as_percent_of_their_mean_size": 43.3}}}]}